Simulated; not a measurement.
{"material": "Pm-3n Nb₃Sn(110) on R-3c LaAlO₃(11-20)", "family": "metals on semiconductors and insulators", "design": {"substrate": "LaAlO3", "film": "Nb3Sn", "fit": 1}, "method": "One abrupt interface between two stoichiometric slabs in vacuum, at 0 K, with the film strained to the substrate. Indices are on the axes of each space group's standard setting. Each crystal was relaxed beforehand in r²SCAN+rVV10 in VASP. The learned potential PET-MAD ranked its faces and endings, and with D3 chose the arrangement, and but for magnetic metals and some other magnets set the film's thinning and inner displacements and each slab's far face, which DFT holds as they are. r²SCAN+rVV10 in our DFT code (PAW, 480 eV, dipole correction) relaxed up to 6 Å on each side of the interface, and the same atoms of each slab alone, for up to three pairs of endings. The values are those of the pair with the highest work of separation less the cost of its two cuts, which is the potential's less what the bare slabs gain in DFT. Band edges are those of the unstrained bulk crystals in HSE06, plus any spin–orbit shift from r²SCAN in VASP, lined up by the atoms' potentials in each slab's middle, and followed to the interface along any field there.", "check_against_measurements": {"summary": "The barriers were compared with published measurements on 249 pairs, whatever face was measured and with a pair's two barriers related by its measured gap, and were 0.45 eV off for electrons and 0.53 for holes (root mean square), with the largest misses on wide gaps. Their differences between two substrates under one metal beat predicting none, though for electrons only narrowly without the gaps of over 5 eV, but those between two metals on one substrate didn't: they were 0.44 eV off against 0.38, though 70% of those measured at 0.2 eV or more had the right sign. The works were compared with those of 62 pairs, mostly from liquid drops on ceramics or glass and then raised by 28% (the median by which the solid metals' calculated surface energies exceed their liquids' measured surface tensions), and were 0.76 J/m² too high on average, most of all on nitrides, SiC and diamond, and their differences were worse than predicting none (1.04 against 0.54 J/m²). The dipole is unchecked. Where two metals' barriers were calculated to differ by 0.65 eV or more, the measured difference was typically a third of that, so a ranking of metals is the calculation's, and may not hold in real contacts. The 25 electron barriers that were calculated at 0.6 eV or less, with 1.5 eV or more for holes, were 0.5 eV too low on average. About a fifth of the library was added after this comparison: most of its magnets, ordered alloys and semimetals, every crystal of over 24 atoms, and those with Pr, Nd or a noble gas. Eleven electron barriers with those metals, seven of them Cr's, were then 0.77 eV off, or 0.43 without Cr on BN, which was 2.2 eV too low. Three more were stopped unfinished.", "properties": {"electron barrier": {"bar": "missed, with an error in a change of substrate of 0.63 eV, against a bar of 0.40 and 1.31 for predicting no change", "least_change_taken_as_resolved": "0.65 eV"}, "hole barrier": {"bar": "missed, with an error in a change of substrate of 0.80 eV, against a bar of 0.40 and 1.71 for predicting no change", "least_change_taken_as_resolved": "0.8 eV"}}, "failed": {"a barrier's change between two metals on one substrate": "an error of 0.44 eV, against a bar of 0.40 and 0.38 for predicting no change", "work of separation": "an error in a change of 1.04 J/m², against a bar of 0.45 and 0.54 for predicting no change"}}, "known_limit": "Against measurements of liquid metals on crystals with a gap, this method's works of separation did worse than predicting no change. They are those of ideal, clean faces, and can be many times the measured ones, above all on diamond, SiC and nitrides.", "warnings": ["Nothing tests how far the two crystals would react in time, or whether this interface could be grown. Other faces, endings or oxygen contents can give very different values."], "caution": "Some of these results are doubtful; see the notes after them.", "substrate": {"formula": "LaAlO3", "space_group": "R-3c", "lattice_lengths_A": [5.35, 5.35, 13.066], "face": "(11-20)", "cells_in_the_ending": 1, "outer_planes_before_relaxing": "O₂, La₂Al₂O at 1.2 Å, O at 1.4 Å, O₄ at 2.6 Å (the cut goes through a plane of O₄, and leaves it partly filled, with O₂)", "on_the_relaxed_bare_face": "each element's outermost atom lies at a depth of 0.0 Å for O, 0.9 Å for La and 1.1 Å for Al", "hse06_gap_eV": 5.24, "r2scan_rvv10_gap_without_spin_orbit_coupling_eV": 4.34, "spin_orbit_coupling_included": true, "bare_ionisation_energy_eV": 7.54, "bare_electron_affinity_eV": 2.3}, "film": {"formula": "Nb3Sn", "space_group": "Pm-3n", "lattice_lengths_A": [5.291, 5.291, 5.291], "face": "(110)", "cells_in_the_ending": 1, "outer_planes_before_relaxing": "Nb₂, Nb₂ at 0.9 Å, Nb₂ at 1.9 Å, Sn₂ at 2.8 Å", "on_the_relaxed_bare_face": "each element's outermost atom lies at a depth of 0.0 Å for Nb and 2.7 Å for Sn", "note": "The lattice lengths are the unstrained crystal's, and the bare levels the strained film's.", "bare_work_function_eV": 3.7}, "fit": "1 cell of Nb₃Sn(110) on 1 of LaAlO₃(11-20), with [001] along [1-10-1], in 40.4 Å² and 102 atoms; the film is strained by +1.1% and +0.8% in the plane and −0.9% along its normal", "values": {"electron_barrier_eV": 1.02, "hole_barrier_eV": 4.23, "work_of_separation_J_per_m2": 2.16, "shortest_distance_across_A": 2.02, "interface_dipole_eV": 0.39}, "standard_errors": {"work_of_separation_J_per_m2": 0.06, "electron_barrier_eV": 0.05, "hole_barrier_eV": 0.05, "interface_dipole_eV": 0.06, "shortest_distance_across_A": 0.01}, "definitions": {"electron_barrier_eV": "The substrate's conduction edge less the Fermi level.", "hole_barrier_eV": "The Fermi level less the substrate's valence edge.", "work_of_separation_J_per_m2": "The energy to part the interface into two relaxed slabs, with the film still strained.", "shortest_distance_across_A": "The shortest distance between an atom of the substrate and one of the film.", "interface_dipole_eV": "How far joining raises the film's levels against the substrate's, from where a common vacuum level puts them.", "standard_errors": "Rough allowances for tied endings, a field in a slab, charge in r²SCAN's bands or a semimetal's gap on the k-mesh. They aren't statistical, and leave out the method's own error."}, "search": ["the learned potential PET-MAD, with D3's dispersion, relaxed 80 placings of 9 pairs of endings, and has a work of separation of 2.43 J/m² for this one", "LaAlO₃ ends, before relaxing and in one cell of its face, in O₂, La₂Al₂O at 1.2 Å, O at 1.4 Å, O₄ at 2.6 Å (the cut goes through a plane of O₄, and leaves it partly filled, with O₂)", "Nb₃Sn ends, before relaxing and in one cell of its face, in Nb₂, Nb₂ at 0.9 Å, Nb₂ at 1.9 Å, Sn₂ at 2.8 Å"], "other_endings": ["in the same DFT with LaAlO₃ ending in O₂, La₂Al₂O at 1.4 Å, O at 1.6 Å, O₄ at 2.8 Å (the cut goes through a plane of O₄, and leaves it partly filled, with O₂), which ranks 0.03 J/m² behind: electron barrier 1.11 eV, hole barrier 4.13 eV, dipole +0.40 eV and work of separation 2.28 J/m², with a bare ionisation energy of 7.44 eV for LaAlO₃ and Nb–O nearest across (its joined cell's furthest atom, of Nb, moved 0.24 Å)", "in the same DFT with LaAlO₃ ending in O₂, La₂Al₂O at 1.4 Å, O at 1.6 Å, O₄ at 2.8 Å (the cut goes through a plane of O₄, and leaves it partly filled, with O₂), which ranks 0.06 J/m² behind: electron barrier 1.03 eV, hole barrier 4.21 eV, dipole +0.28 eV and work of separation 2.21 J/m², with a bare ionisation energy of 7.64 eV for LaAlO₃ and Nb–O nearest across (its joined cell's furthest atom, of O, moved 0.39 Å)", "another pair of endings ties with the first, in this ranking or in the potential's alone, so its values could have come first"], "bonding": "shortest distance across 2.02 Å (Nb–O, the film's atom first); contacts within 1.17 times their covalent radii and 0.7 Å of both atoms' shortest: Nb–O 9.9 per nm² at 2.02–2.36 Å, Nb–Al 2.5 per nm² at 2.97 Å, Nb–La 2.5 per nm² at 4.06 Å", "structure": {"cell_A": [[5.339, 0.0, 0.0], [-0.02, 7.558, 0.0], [0.0, 0.0, 48.0]], "symbols": "O O O La La Al Al O O O O O O La La Al Al O O O O O O La La Al Al O O O O O O La La Al Al O O O O O O La La Al Al O O O O O O La La Al Al O O O O O O La La Al Al O O O Sn Sn Nb Nb Nb Nb Nb Nb Sn Sn Nb Nb Nb Nb Nb Nb Sn Sn Nb Nb Nb Nb Nb Nb Sn Sn Nb Nb Nb Nb Nb Nb", "substrate_atoms": 70, "positions_from_the_learned_potential_A": [[1.66, 3.76, 7.33], [3.66, 0.02, 7.33], [-0.01, 5.67, 8.23], [2.65, 5.67, 8.25], [2.66, 1.89, 8.29], [5.11, 7.54, 8.42], [0.2, 3.8, 8.42], [-0.01, 1.89, 8.36], [3.89, 3.82, 9.43], [1.41, 7.51, 9.44], [4.13, 7.5, 9.93], [1.18, 3.83, 9.93], [2.67, 1.89, 10.91], [-0.0, 1.89, 11.02], [-0.01, 5.67, 11.04], [2.66, 3.77, 11.02], [2.67, 0.01, 11.02], [2.65, 5.67, 11.11], [1.22, 0.08, 12.23], [4.11, 3.7, 12.23], [1.46, 3.69, 12.5], [3.87, 0.09, 12.5], [5.32, 5.67, 13.54], [2.65, 5.67, 13.69], [2.66, 1.89, 13.69], [5.32, 7.56, 13.69], [5.33, 3.78, 13.69], [5.33, 1.89, 13.85], [3.92, 3.89, 14.96], [1.39, 7.45, 14.96], [4.06, 7.45, 15.11], [1.25, 3.89, 15.11], [2.66, 1.89, 16.22], [5.33, 1.89, 16.37], [5.32, 5.67, 16.37], [2.66, 3.78, 16.37], [2.65, 7.56, 16.37], [2.65, 5.67, 16.52], [1.26, 0.11, 17.63], [4.07, 3.67, 17.63], [1.4, 3.67, 17.78], [3.93, 0.11, 17.78], [5.32, 5.67, 18.89], [2.65, 5.67, 19.04], [2.66, 1.89, 19.04], [5.32, 7.56, 19.04], [5.33, 3.78, 19.04], [5.33, 1.89, 19.19], [3.9, 3.87, 20.29], [1.4, 7.46, 20.31], [4.08, 7.49, 20.52], [1.23, 3.86, 20.51], [2.65, 1.88, 21.62], [-0.0, 1.88, 21.67], [5.32, 5.67, 21.67], [2.68, 3.76, 21.73], [2.65, 0.02, 21.74], [2.68, 5.68, 21.86], [1.21, 0.08, 22.94], [4.14, 3.66, 22.88], [1.48, 3.71, 23.27], [3.87, 0.12, 23.32], [5.28, 5.66, 24.21], [2.65, 5.7, 24.36], [2.6, 1.84, 24.58], [0.04, 7.53, 24.39], [5.28, 3.81, 24.29], [0.08, 1.91, 24.63], [3.89, 3.69, 25.5], [1.48, 7.42, 25.51], [5.29, 5.38, 40.67], [2.62, 1.53, 40.67], [2.62, 6.21, 39.77], [5.29, 0.71, 39.77], [1.29, 3.45, 38.84], [3.96, 3.45, 38.84], [2.63, 0.54, 37.94], [5.28, 6.37, 37.94], [5.3, 1.57, 36.98], [2.62, 5.33, 36.98], [2.63, 2.51, 36.13], [5.29, 4.4, 36.13], [1.28, 7.23, 35.16], [3.95, 7.23, 35.16], [2.62, 4.39, 34.22], [5.3, 2.51, 34.22], [5.29, 5.34, 33.3], [2.63, 1.56, 33.3], [2.62, 6.29, 32.39], [5.3, 0.61, 32.39], [1.28, 3.44, 31.47], [3.97, 3.44, 31.46], [2.67, 0.63, 30.48], [5.27, 6.28, 30.48], [-0.0, 1.55, 29.63], [2.59, 5.36, 29.7], [2.62, 2.5, 28.56], [5.31, 4.36, 28.64], [1.32, 7.2, 27.51], [3.97, 7.21, 27.9], [2.79, 4.43, 27.08], [5.07, 2.38, 26.86]], "relaxed_positions_A": [[1.66, 3.76, 7.33], [3.66, 0.02, 7.33], [-0.01, 5.67, 8.23], [2.65, 5.67, 8.25], [2.66, 1.89, 8.29], [5.11, 7.54, 8.42], [0.2, 3.8, 8.42], [-0.01, 1.89, 8.36], [3.89, 3.82, 9.43], [1.41, 7.51, 9.44], [4.13, 7.5, 9.93], [1.18, 3.83, 9.93], [2.67, 1.89, 10.91], [-0.0, 1.89, 11.02], [-0.01, 5.67, 11.04], [2.66, 3.77, 11.02], [2.67, 0.01, 11.02], [2.65, 5.67, 11.11], [1.22, 0.08, 12.23], [4.11, 3.7, 12.23], [1.46, 3.69, 12.5], [3.87, 0.09, 12.5], [5.32, 5.67, 13.54], [2.65, 5.67, 13.69], [2.66, 1.89, 13.69], [5.32, 7.56, 13.69], [5.33, 3.78, 13.69], [5.33, 1.89, 13.85], [3.92, 3.89, 14.96], [1.39, 7.45, 14.96], [4.06, 7.45, 15.11], [1.25, 3.89, 15.11], [2.66, 1.89, 16.22], [5.33, 1.89, 16.37], [5.32, 5.67, 16.37], [2.66, 3.78, 16.37], [2.65, 7.56, 16.37], [2.65, 5.67, 16.52], [1.26, 0.11, 17.63], [4.07, 3.67, 17.63], [1.4, 3.67, 17.78], [3.93, 0.11, 17.78], [5.32, 5.67, 18.89], [2.65, 5.67, 19.04], [2.66, 1.89, 19.04], [5.32, 7.56, 19.04], [5.33, 3.78, 19.04], [5.33, 1.89, 19.19], [3.88, 3.87, 20.26], [1.42, 7.45, 20.28], [4.09, 7.48, 20.51], [1.22, 3.88, 20.5], [2.65, 1.88, 21.57], [-0.0, 1.88, 21.71], [5.33, 5.67, 21.7], [2.67, 3.76, 21.73], [2.66, 0.02, 21.74], [2.68, 5.68, 21.85], [1.2, 0.08, 22.92], [4.14, 3.66, 22.87], [1.46, 3.7, 23.24], [3.86, 0.14, 23.3], [5.26, 5.66, 24.19], [2.65, 5.68, 24.36], [2.59, 1.85, 24.61], [0.03, 7.54, 24.39], [5.27, 3.81, 24.3], [0.07, 1.89, 24.63], [3.87, 3.72, 25.5], [1.45, 7.4, 25.53], [5.27, 5.38, 40.72], [2.6, 1.53, 40.73], [2.6, 6.21, 39.82], [5.27, 0.71, 39.82], [1.27, 3.45, 38.89], [3.94, 3.45, 38.89], [2.61, 0.54, 38.0], [5.26, 6.37, 37.99], [5.28, 1.57, 37.03], [2.6, 5.33, 37.03], [2.61, 2.51, 36.18], [5.27, 4.4, 36.18], [1.26, 7.23, 35.21], [3.93, 7.23, 35.21], [2.6, 4.39, 34.27], [5.28, 2.51, 34.27], [5.27, 5.34, 33.36], [2.61, 1.56, 33.36], [2.6, 6.29, 32.44], [5.28, 0.61, 32.44], [1.28, 3.43, 31.54], [3.94, 3.44, 31.54], [2.65, 0.64, 30.56], [5.23, 6.28, 30.53], [-0.02, 1.56, 29.68], [2.56, 5.37, 29.76], [2.6, 2.5, 28.63], [5.31, 4.36, 28.7], [1.29, 7.2, 27.53], [3.96, 7.22, 27.95], [2.78, 4.41, 27.14], [5.09, 2.4, 26.91]], "largest_force_eV_per_A": 0.064}, "notes_on_the_results": {"warnings": ["LaAlO₃'s bare levels, and so the dipole, are those of its partly filled plane, and may be far from a real surface's. So may the line-up, where the crystals hardly bond."]}, "run_times": ["structure search with the learned potential PET-MAD and D3 (102 atoms): 323 s on 16 vCPUs (Intel Xeon).", "r²SCAN+rVV10 potentials and edges of a bulk crystal in our DFT code (10 atoms): 9 s on 16 vCPUs (Intel Xeon).", "HSE06 band edges of a bulk crystal in our DFT code (10 atoms): 6 s on 16 vCPUs (AMD EPYC).", "r²SCAN+rVV10 relaxation of a slab in our DFT code, 7 runs (32 to 102 atoms): 39 to 480 s each on 16 vCPUs (AMD EPYC, Intel Xeon).", "r²SCAN+rVV10 single point of a slab in our DFT code, 7 runs (32 to 102 atoms): 38 to 304 s each on 16 vCPUs (AMD EPYC, Intel Xeon)."]}